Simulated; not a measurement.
{"material": "Cmc2₁ Ag₂GeS₃(100) on P2₁/c HfO₂(11-1)", "family": "junctions of semiconductors and insulators", "design": {"substrate": "HfO2", "film": "Ag2GeS3", "fit": 1}, "method": "One abrupt interface between two stoichiometric slabs in vacuum, at 0 K, with the film strained to the substrate. Indices are on the axes of each space group's standard setting. Each crystal was relaxed beforehand in r²SCAN+rVV10 in VASP. The learned potential PET-MAD ranked its faces and endings, and with D3 chose the arrangement, and but for magnetic metals and some other magnets set the film's thinning and inner displacements and each slab's far face, which DFT holds as they are. r²SCAN+rVV10 in our DFT code (PAW, 480 eV, dipole correction) relaxed up to 6 Å on each side of the interface, and the same atoms of each slab alone, for up to three pairs of endings. The values are those of the pair with the highest work of separation less the cost of its two cuts, which is the potential's less what the bare slabs gain in DFT. Band edges are those of the unstrained bulk crystals in HSE06, plus any spin–orbit shift from r²SCAN in VASP, lined up by the atoms' potentials in each slab's middle, and followed to the interface along any field there.", "check_against_measurements": {"summary": "The valence offsets were compared with published measurements on 103 pairs, whatever face was measured, and the conduction offsets on 40, many of them derived from measured gaps. They were 0.91 and 0.93 eV off (root mean square). Half of the valence offsets were within 0.38 eV, but 19 missed by over 1 eV, and the worst by 3.9 eV. Sorted afterwards, those with a face that is said to be made neutral by a partly filled plane, or with a warning of a field, did no better than predicting no change, and those with a gap of over 6 eV were about 1.2 eV off. The work and the dipole are unchecked. About a fifth of the library was added after this comparison: most of its magnets, ordered alloys and semimetals, every crystal of over 24 atoms, and those with Pr, Nd or a noble gas.", "properties": {"valence offset": {"bar": "missed, with a mean error in a change of 0.92 eV, against a bar of 0.35 and 1.76 for predicting no change", "least_change_taken_as_resolved": "0.95 eV"}, "conduction offset": {"bar": "missed, with a mean error in a change of 0.70 eV, against a bar of 0.35 and 1.42 for predicting no change", "least_change_taken_as_resolved": "0.95 eV"}}}, "warnings": ["Nothing tests how far the two crystals would react in time, or whether this interface could be grown. Other faces, endings or oxygen contents can give very different values."], "substrate": {"formula": "HfO2", "space_group": "P2_1/c", "lattice_lengths_A": [5.093, 5.17, 5.267], "face": "(11-1)", "cells_in_the_ending": 1, "outer_planes_before_relaxing": "O, O₂ at 0.5 Å, Hf₂O at 1.0 Å, Hf₂O at 1.4 Å", "on_the_relaxed_bare_face": "each element's outermost atom lies at a depth of 0.0 Å for O and 0.9 Å for Hf", "hse06_gap_eV": 5.67, "r2scan_rvv10_gap_without_spin_orbit_coupling_eV": 4.57, "spin_orbit_coupling_included": true, "bare_ionisation_energy_eV": 7.94, "bare_electron_affinity_eV": 2.28}, "film": {"formula": "Ag2GeS3", "space_group": "Cmc2_1", "lattice_lengths_A": [11.71, 6.995, 6.43], "face": "(100)", "cells_in_the_ending": 1, "outer_planes_before_relaxing": "Ag₂S₂, Ge₂S₂ at 1.8 Å", "on_the_relaxed_bare_face": "each element's outermost atom lies at a depth of 0.0 Å for S, 0.6 Å for Ag and 1.9 Å for Ge", "note": "The lattice lengths are the unstrained crystal's, and the bare levels the strained film's.", "hse06_gap_eV": 1.62, "r2scan_rvv10_gap_without_spin_orbit_coupling_eV": 0.92, "spin_orbit_coupling_included": true, "bare_ionisation_energy_eV": 6.09, "bare_electron_affinity_eV": 4.47}, "fit": "2 cells of Ag₂GeS₃(100) on 2 of HfO₂(11-1), with [010] along [101], in 87.2 Å² and 240 atoms; the film is strained by +1.4% and −4.4% in the plane and +2.4% along its normal", "values": {"valence_offset_eV": 2.21, "conduction_offset_eV": -1.84, "work_of_separation_J_per_m2": 0.44, "shortest_distance_across_A": 2.34, "interface_dipole_eV": 0.36, "alignment": "straddling (type I), with the lower conduction edge in Ag₂GeS₃ and the higher valence edge in Ag₂GeS₃"}, "standard_errors": {}, "definitions": {"valence_offset_eV": "The film's valence edge less the substrate's.", "conduction_offset_eV": "The film's conduction edge less the substrate's.", "work_of_separation_J_per_m2": "The energy to part the interface into two relaxed slabs, with the film still strained.", "shortest_distance_across_A": "The shortest distance between an atom of the substrate and one of the film.", "interface_dipole_eV": "How far joining raises the film's levels against the substrate's, from where a common vacuum level puts them."}, "search": ["the learned potential PET-MAD, with D3's dispersion, relaxed 32 placings, and has a work of separation of 0.42 J/m² for this one", "HfO₂ ends, before relaxing and in one cell of its face, in O, O₂ at 0.5 Å, Hf₂O at 1.0 Å, Hf₂O at 1.4 Å", "Ag₂GeS₃ ends, before relaxing and in one cell of its face, in Ag₂S₂, Ge₂S₂ at 1.8 Å"], "other_endings": [], "bonding": "shortest distance across 2.34 Å (Ag–O, the film's atom first); contacts within 1.17 times their covalent radii and 0.7 Å of both atoms' shortest: Ag–O 2.3 per nm² at 2.34–2.46 Å, S–Hf 1.1 per nm² at 2.94 Å", "structure": {"cell_A": [[6.701, 0.0, 0.0], [-0.268, 13.012, 0.0], [0.0, 0.0, 56.0]], "symbols": "O O O Hf O Hf Hf O Hf O O O O O O Hf O Hf Hf O Hf O O O O O O Hf O Hf Hf O Hf O O O O O O Hf O Hf Hf O Hf O O O O O O Hf O Hf Hf O Hf O O O O O O Hf O Hf Hf O Hf O O O O O O Hf O Hf Hf O Hf O O O O O O Hf O Hf Hf O Hf O O O O O O Hf O Hf Hf O Hf O O O O O O Hf O Hf Hf O Hf O O O O O O Hf O Hf Hf O Hf O O O O O O Hf O Hf Hf O Hf O O O S S Ag Ag Ge Ge S S Ag Ag S S S S Ag Ag Ge Ge S S Ag Ag S S S S Ag Ag Ge Ge S S Ag Ag S S S S Ag Ag Ge Ge S S Ag Ag S S S S Ag Ag Ge Ge S S Ag Ag S S S S Ag Ag Ge Ge S S Ag Ag S S S S Ag Ag Ge Ge S S Ag Ag S S S S Ag Ag Ge Ge S S Ag Ag S S", "substrate_atoms": 144, "positions_from_the_learned_potential_A": [[4.36, 2.14, 6.99], [1.39, 1.3, 7.44], [6.09, 4.48, 7.54], [6.1, 2.25, 7.89], [5.95, 0.16, 7.94], [4.46, 5.87, 8.16], [1.16, 5.16, 8.45], [3.08, 4.29, 8.1], [2.99, 2.24, 8.42], [3.2, 0.11, 8.95], [1.01, 3.19, 9.15], [4.91, 2.4, 9.48], [4.22, 6.13, 10.12], [1.46, 5.44, 10.51], [2.74, 2.02, 10.72], [6.17, 6.36, 11.05], [5.99, 4.32, 11.2], [1.23, 3.39, 11.29], [4.69, 2.76, 11.48], [6.63, 1.84, 11.59], [2.94, 6.34, 11.75], [3.19, 4.17, 12.05], [4.45, 0.74, 12.26], [4.88, 6.46, 12.63], [1.02, 3.81, 13.3], [4.93, 3.02, 13.67], [2.71, 6.12, 13.88], [2.96, 3.93, 14.19], [2.76, 1.91, 14.33], [4.7, 1.02, 14.45], [1.47, 0.35, 14.62], [-0.08, 5.97, 14.74], [6.43, 3.94, 14.88], [-0.03, 1.76, 15.19], [4.45, 4.85, 15.4], [1.66, 4.06, 15.77], [4.5, 1.42, 16.44], [1.71, 0.63, 16.81], [6.19, 3.72, 17.02], [6.44, 1.54, 17.33], [2.76, 6.02, 17.47], [4.7, 5.13, 17.59], [1.47, 4.46, 17.76], [3.4, 3.57, 17.88], [3.21, 1.55, 18.02], [-0.03, 5.87, 18.33], [1.23, 2.46, 18.54], [5.15, 1.66, 18.91], [4.5, 5.53, 19.58], [1.7, 4.74, 19.95], [2.98, 1.31, 20.15], [6.43, 5.65, 20.46], [6.23, 3.64, 20.63], [1.47, 2.72, 20.7], [4.94, 2.07, 20.91], [0.16, 1.15, 20.97], [3.21, 5.64, 21.16], [3.43, 3.46, 21.47], [4.7, 0.04, 21.73], [5.15, 5.87, 22.09], [1.26, 3.02, 22.68], [5.15, 2.26, 23.03], [2.97, 5.36, 23.24], [3.19, 3.22, 23.7], [3.09, 1.19, 24.11], [5.0, 0.29, 23.79], [4.93, 6.09, 24.08], [0.21, 5.3, 24.13], [0.03, 3.22, 24.23], [0.11, 1.03, 24.61], [4.77, 4.12, 24.72], [1.79, 3.45, 25.11], [0.87, 8.64, 6.99], [4.61, 7.81, 7.44], [2.6, 10.99, 7.54], [2.61, 8.76, 7.89], [2.46, 6.66, 7.94], [0.97, 12.38, 8.16], [4.37, 11.67, 8.45], [6.29, 10.79, 8.1], [6.2, 8.75, 8.42], [6.42, 6.61, 8.95], [4.22, 9.7, 9.15], [1.43, 8.91, 9.48], [0.74, 12.64, 10.12], [4.67, 11.94, 10.51], [5.95, 8.53, 10.72], [2.68, 12.87, 11.05], [2.51, 10.83, 11.2], [4.45, 9.9, 11.29], [1.2, 9.27, 11.48], [3.14, 8.35, 11.59], [6.16, 12.84, 11.75], [6.41, 10.67, 12.05], [0.97, 7.25, 12.26], [1.39, 12.96, 12.63], [4.24, 10.32, 13.3], [1.45, 9.53, 13.67], [5.93, 12.62, 13.88], [6.17, 10.44, 14.19], [5.98, 8.41, 14.33], [1.21, 7.53, 14.45], [4.68, 6.86, 14.62], [3.14, 12.47, 14.74], [2.94, 10.45, 14.88], [3.19, 8.26, 15.19], [0.97, 11.36, 15.4], [4.88, 10.57, 15.77], [1.02, 7.92, 16.44], [4.93, 7.13, 16.81], [2.71, 10.23, 17.02], [2.96, 8.04, 17.33], [5.98, 12.52, 17.47], [1.21, 11.63, 17.59], [4.68, 10.96, 17.76], [-0.08, 10.08, 17.88], [6.43, 8.05, 18.02], [3.19, 12.37, 18.33], [4.45, 8.96, 18.54], [1.66, 8.17, 18.91], [1.02, 12.03, 19.58], [4.92, 11.25, 19.96], [6.19, 7.83, 20.16], [2.95, 12.15, 20.46], [2.75, 10.14, 20.64], [4.68, 9.23, 20.76], [1.45, 8.59, 20.92], [3.38, 7.67, 21.0], [6.42, 12.14, 21.16], [-0.06, 9.96, 21.5], [1.23, 6.57, 21.7], [1.67, 12.37, 22.09], [4.46, 9.56, 22.78], [1.69, 8.8, 23.08], [6.17, 11.88, 23.26], [6.41, 9.73, 23.73], [6.33, 7.69, 24.11], [1.53, 6.81, 23.75], [1.44, 12.63, 24.04], [3.43, 11.8, 24.31], [3.27, 9.69, 24.43], [3.33, 7.46, 24.65], [1.25, 10.7, 24.73], [5.09, 9.79, 25.26], [2.66, 12.41, 48.96], [5.73, 2.61, 49.01], [3.51, 1.72, 48.37], [4.95, 4.85, 48.42], [6.57, 2.11, 47.07], [1.78, 11.91, 47.05], [6.39, 12.79, 47.0], [1.92, 3.06, 46.97], [5.21, 5.11, 45.17], [3.24, 1.89, 45.14], [5.61, 2.66, 45.19], [2.73, 12.43, 45.16], [6.06, 12.42, 42.93], [2.23, 2.67, 42.93], [6.56, 1.89, 42.93], [1.85, 5.16, 42.93], [3.18, 2.11, 41.06], [5.11, 11.86, 41.05], [3.02, 12.78, 41.05], [5.26, 3.02, 41.06], [1.85, 5.15, 39.18], [6.56, 1.9, 39.18], [2.24, 2.67, 39.18], [6.06, 12.43, 39.18], [2.71, 12.42, 36.94], [5.58, 2.67, 36.94], [3.21, 1.89, 36.94], [5.21, 5.16, 36.94], [6.53, 2.11, 35.06], [1.76, 11.86, 35.06], [6.37, 12.78, 35.06], [1.9, 3.02, 35.06], [5.2, 5.15, 33.19], [3.21, 1.9, 33.18], [5.59, 2.67, 33.18], [2.71, 12.43, 33.19], [6.11, 12.43, 30.95], [2.32, 2.9, 31.05], [0.08, 1.84, 31.06], [1.8, 5.38, 30.81], [3.33, 2.13, 29.3], [5.07, 11.91, 29.08], [3.03, 12.78, 29.44], [5.38, 3.15, 29.27], [1.41, 4.6, 27.28], [0.22, 1.84, 27.82], [2.57, 2.44, 27.32], [5.88, 12.57, 27.17], [2.8, 5.91, 48.96], [5.6, 9.11, 49.01], [3.38, 8.23, 48.37], [4.82, 11.36, 48.42], [6.43, 8.62, 47.07], [1.92, 5.4, 47.05], [6.53, 6.28, 47.0], [1.78, 9.57, 46.97], [5.07, 11.61, 45.17], [3.1, 8.4, 45.14], [5.48, 9.16, 45.19], [2.86, 5.93, 45.16], [6.19, 5.91, 42.93], [2.1, 9.18, 42.93], [6.42, 8.4, 42.93], [1.72, 11.66, 42.93], [3.04, 8.62, 41.06], [5.25, 5.36, 41.05], [3.15, 6.27, 41.05], [5.12, 9.53, 41.06], [1.72, 11.66, 39.18], [6.42, 8.41, 39.18], [2.11, 9.17, 39.18], [6.19, 5.92, 39.18], [2.84, 5.91, 36.94], [5.45, 9.18, 36.94], [3.07, 8.4, 36.94], [5.07, 11.66, 36.94], [6.39, 8.62, 35.06], [1.9, 5.36, 35.06], [6.5, 6.27, 35.06], [1.77, 9.53, 35.06], [5.07, 11.66, 33.19], [3.07, 8.41, 33.18], [5.46, 9.17, 33.18], [2.84, 5.92, 33.19], [6.09, 6.08, 30.91], [2.17, 8.97, 30.85], [6.4, 8.58, 30.91], [1.61, 11.33, 31.1], [3.06, 8.6, 28.89], [5.22, 5.49, 29.0], [3.08, 6.27, 28.76], [5.12, 9.57, 29.0], [1.45, 11.72, 27.78], [6.29, 8.67, 26.92], [2.07, 9.38, 27.09], [6.19, 6.1, 27.12]], "relaxed_positions_A": [[4.36, 2.14, 6.99], [1.39, 1.3, 7.44], [6.09, 4.48, 7.54], [6.1, 2.25, 7.89], [5.95, 0.16, 7.94], [4.46, 5.87, 8.16], [1.16, 5.16, 8.45], [3.08, 4.29, 8.1], [2.99, 2.24, 8.42], [3.2, 0.11, 8.95], [1.01, 3.19, 9.15], [4.91, 2.4, 9.48], [4.22, 6.13, 10.12], [1.46, 5.44, 10.51], [2.74, 2.02, 10.72], [6.17, 6.36, 11.05], [5.99, 4.32, 11.2], [1.23, 3.39, 11.29], [4.69, 2.76, 11.48], [6.63, 1.84, 11.59], [2.94, 6.34, 11.75], [3.19, 4.17, 12.05], [4.45, 0.74, 12.26], [4.88, 6.46, 12.63], [1.02, 3.81, 13.3], [4.93, 3.02, 13.67], [2.71, 6.12, 13.88], [2.96, 3.93, 14.19], [2.76, 1.91, 14.33], [4.7, 1.02, 14.45], [1.47, 0.35, 14.62], [-0.08, 5.97, 14.74], [6.43, 3.94, 14.88], [-0.03, 1.76, 15.19], [4.45, 4.85, 15.4], [1.66, 4.06, 15.77], [4.5, 1.42, 16.44], [1.71, 0.63, 16.81], [6.19, 3.72, 17.02], [6.44, 1.54, 17.33], [2.76, 6.02, 17.47], [4.7, 5.13, 17.59], [1.47, 4.46, 17.76], [3.4, 3.57, 17.88], [3.21, 1.55, 18.02], [-0.03, 5.87, 18.33], [1.23, 2.46, 18.54], [5.15, 1.66, 18.91], [4.5, 5.53, 19.58], [1.7, 4.75, 19.95], [2.98, 1.31, 20.16], [6.43, 5.65, 20.46], [6.22, 3.63, 20.59], [1.47, 2.72, 20.7], [4.94, 2.08, 20.91], [0.17, 1.16, 20.99], [3.21, 5.64, 21.15], [3.43, 3.46, 21.46], [4.7, 0.04, 21.72], [5.16, 5.86, 22.08], [1.24, 3.09, 22.66], [5.16, 2.28, 23.02], [2.97, 5.38, 23.24], [3.18, 3.24, 23.69], [3.08, 1.2, 24.04], [5.0, 0.3, 23.79], [4.93, 6.11, 24.07], [0.21, 5.32, 24.15], [0.02, 3.24, 24.23], [0.11, 1.05, 24.61], [4.77, 4.14, 24.71], [1.79, 3.44, 25.09], [0.87, 8.64, 6.99], [4.61, 7.81, 7.44], [2.6, 10.99, 7.54], [2.61, 8.76, 7.89], [2.46, 6.66, 7.94], [0.97, 12.38, 8.16], [4.37, 11.67, 8.45], [6.29, 10.79, 8.1], [6.2, 8.75, 8.42], [6.42, 6.61, 8.95], [4.22, 9.7, 9.15], [1.43, 8.91, 9.48], [0.74, 12.64, 10.12], [4.67, 11.94, 10.51], [5.95, 8.53, 10.72], [2.68, 12.87, 11.05], [2.51, 10.83, 11.2], [4.45, 9.9, 11.29], [1.2, 9.27, 11.48], [3.14, 8.35, 11.59], [6.16, 12.84, 11.75], [6.41, 10.67, 12.05], [0.97, 7.25, 12.26], [1.39, 12.96, 12.63], [4.24, 10.32, 13.3], [1.45, 9.53, 13.67], [5.93, 12.62, 13.88], [6.17, 10.44, 14.19], [5.98, 8.41, 14.33], [1.21, 7.53, 14.45], [4.68, 6.86, 14.62], [3.14, 12.47, 14.74], [2.94, 10.45, 14.88], [3.19, 8.26, 15.19], [0.97, 11.36, 15.4], [4.88, 10.57, 15.77], [1.02, 7.92, 16.44], [4.93, 7.13, 16.81], [2.71, 10.23, 17.02], [2.96, 8.04, 17.33], [5.98, 12.52, 17.47], [1.21, 11.63, 17.59], [4.68, 10.96, 17.76], [-0.08, 10.08, 17.88], [6.43, 8.05, 18.02], [3.19, 12.37, 18.33], [4.45, 8.96, 18.54], [1.66, 8.17, 18.91], [1.02, 12.03, 19.58], [4.92, 11.25, 19.96], [6.19, 7.83, 20.16], [2.95, 12.15, 20.46], [2.75, 10.14, 20.62], [4.68, 9.23, 20.76], [1.45, 8.6, 20.92], [3.39, 7.68, 21.01], [6.42, 12.15, 21.16], [-0.06, 9.97, 21.49], [1.23, 6.57, 21.7], [1.68, 12.36, 22.08], [4.45, 9.61, 22.76], [1.69, 8.81, 23.08], [6.18, 11.9, 23.26], [6.41, 9.74, 23.73], [6.31, 7.7, 24.06], [1.53, 6.83, 23.75], [1.44, 12.64, 24.04], [3.43, 11.83, 24.32], [3.27, 9.71, 24.42], [3.33, 7.48, 24.63], [1.26, 10.71, 24.72], [5.1, 9.79, 25.25], [2.67, 12.45, 48.95], [5.74, 2.64, 49.0], [3.52, 1.76, 48.36], [4.95, 4.89, 48.41], [6.57, 2.15, 47.06], [1.79, 11.94, 47.04], [6.4, 12.83, 46.99], [1.92, 3.1, 46.96], [5.21, 5.14, 45.16], [3.24, 1.93, 45.13], [5.61, 2.69, 45.18], [2.73, 12.47, 45.15], [6.06, 12.46, 42.92], [2.24, 2.71, 42.92], [6.56, 1.93, 42.92], [1.86, 5.19, 42.92], [3.18, 2.15, 41.05], [5.12, 11.9, 41.04], [3.02, 12.81, 41.04], [5.26, 3.06, 41.05], [1.85, 5.19, 39.17], [6.56, 1.94, 39.17], [2.24, 2.7, 39.17], [6.06, 12.47, 39.17], [2.71, 12.46, 36.93], [5.59, 2.71, 36.93], [3.21, 1.93, 36.93], [5.21, 5.19, 36.93], [6.53, 2.15, 35.05], [1.77, 11.9, 35.05], [6.37, 12.81, 35.05], [1.91, 3.06, 35.05], [5.2, 5.19, 33.18], [3.21, 1.94, 33.17], [5.59, 2.7, 33.17], [2.71, 12.47, 33.18], [6.16, 12.4, 30.94], [2.3, 2.89, 31.02], [0.05, 1.84, 31.06], [1.85, 5.38, 30.8], [3.35, 2.12, 29.29], [5.07, 11.91, 29.1], [3.03, 12.77, 29.46], [5.4, 3.13, 29.24], [1.43, 4.56, 27.25], [0.26, 1.81, 27.81], [2.62, 2.4, 27.3], [5.88, 12.56, 27.18], [2.8, 5.95, 48.95], [5.6, 9.15, 49.0], [3.38, 8.27, 48.36], [4.82, 11.39, 48.41], [6.44, 8.65, 47.06], [1.92, 5.44, 47.04], [6.53, 6.32, 46.99], [1.79, 9.6, 46.96], [5.08, 11.65, 45.16], [3.11, 8.44, 45.13], [5.48, 9.2, 45.18], [2.87, 5.97, 45.15], [6.19, 5.95, 42.92], [2.1, 9.22, 42.92], [6.43, 8.43, 42.92], [1.73, 11.7, 42.92], [3.05, 8.66, 41.05], [5.25, 5.4, 41.04], [3.15, 6.31, 41.04], [5.13, 9.56, 41.05], [1.72, 11.69, 39.17], [6.43, 8.45, 39.17], [2.11, 9.21, 39.17], [6.19, 5.96, 39.17], [2.84, 5.95, 36.93], [5.45, 9.22, 36.93], [3.08, 8.43, 36.93], [5.08, 11.7, 36.93], [6.4, 8.66, 35.05], [1.9, 5.4, 35.05], [6.5, 6.31, 35.05], [1.78, 9.56, 35.05], [5.07, 11.69, 33.18], [3.08, 8.45, 33.17], [5.46, 9.21, 33.17], [2.84, 5.96, 33.18], [6.12, 6.04, 30.9], [2.13, 8.93, 30.83], [6.34, 8.54, 30.9], [1.67, 11.3, 31.14], [3.06, 8.59, 28.89], [5.24, 5.48, 28.99], [3.1, 6.26, 28.74], [5.11, 9.57, 29.0], [1.45, 11.69, 27.82], [6.29, 8.65, 26.91], [2.07, 9.37, 27.09], [6.21, 6.08, 27.12]], "largest_force_eV_per_A": 0.066}, "run_times": ["structure search with the learned potential PET-MAD and D3 (240 atoms): 528 s on 16 vCPUs (AMD EPYC).", "r²SCAN+rVV10 potentials and edges of a bulk crystal in our DFT code, 2 runs (12 atoms): 7 to 13 s each on 16 vCPUs (AMD EPYC).", "HSE06 band edges of a bulk crystal in our DFT code, 2 runs (12 atoms): 9 to 14 s each on 16 vCPUs (AMD EPYC).", "r²SCAN+rVV10 relaxation of a slab in our DFT code, 3 runs (96 to 240 atoms): 172 to 1,830 s each on 16 vCPUs (AMD EPYC, Intel Xeon).", "r²SCAN+rVV10 single point of a slab in our DFT code, 3 runs (96 to 240 atoms): 55 to 694 s each on 16 vCPUs (AMD EPYC, Intel Xeon)."]}